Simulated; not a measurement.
{"property": "how strain changes a point defect's energies", "host": "wurtzite AlN", "formula": "AlN", "defect": "O on a site of N paired with a vacancy of Al", "symbol": "O_N–v_Al", "method": "Plane-wave PAW DFT, in a supercell of 300 sites with one k-point at Γ, Gaussian smearing of 0.01 eV and no symmetry, at 0 K and without vibrations, dispersion or spin–orbit coupling. Each charge starts from its own lowest site, structure and spin, which a search of many sites, rebonded shapes and random moves had found in r²SCAN and HSE06, without strain and with an older build. HSE06 relaxed the atoms to 0.005 eV/Å without strain, and to 0.01 at each strain of the series. DD-r²SCAN and r²SCAN each moved the atoms again, without strain. Each method has its own lattice and elastic constants, and its cutoff's middle is 510 eV in HSE06, 570 eV in DD-r²SCAN and 570 eV in r²SCAN. DD-r²SCAN is a dielectric-dependent global hybrid on r²SCAN, whose 23.6% of exact exchange is the inverse of r²SCAN's optical permittivity. G₀W₀ gives only the slope of the host's gap, on r²SCAN's orbitals and lattice and among 6×6×2 k-points, and warned that its gap or screening isn't converged. Each relaxed cell was searched for lower electronic states, with an open shell's net spin held. A strained one starts from the unstrained structure and magnetic order, so another form may come lower under strain. Dipoles come from the stress less the perfect supercell's, averaged over the defect's own symmetry. Charged formation energies have Kumagai and Oba's correction, with r²SCAN's static permittivity and its slope in the strain. Their dipoles take the band edge's own slope, in place of the program's estimated offset.", "known_error": "Against measurements, and as a share of their mean size, HSE06 missed the volumes of 12 dopants in Si, Ge, GaAs and diamond by 20% on average, the pressure shifts of 16 levels in Si, Ge, GaAs and InP by 19%, and the traceless dipoles of 6 defects in Si and diamond by 26%, with every clear sign right. Most of those levels' shifts are largely the band's own. No other host was checked, and so no oxide or nitride.", "definitions": "Strain and stress are positive in tension. The conventional cell's a lies along x and its b in the plane of x and y, and tensors are listed as xx, yy, zz, yz, xz and xy. The elastic dipole is minus the formation energy's slope in the strain, with the atoms' chemical potentials fixed. The relaxation volume is that energy's slope in the pressure, where 1 Å³ is 6.24 meV/GPa. It's the crystal's change of volume at a fixed number of sites. An atom's listed neighbours are only its nearest, and may leave out bonds that are over about a tenth longer. So these volumes and the series leave out the new site that a vacancy's atom may take elsewhere, which its formation volume and enthalpy would include. A charged defect's values depend on where its electrons go, and have the Fermi level tied to the valence band's top unless they name the conduction band. Where a strain splits either edge, dipoles and slopes take its mean, while the series takes the highest valence state and the lowest conduction one. Under biaxial strain the crystal is a film on the named plane with a free face, and under uniaxial stress a bar along the named direction with free sides, both by linear elasticity. Slopes are for the printed orientation under each equivalent plane or direction. The series takes at each sign the one that lowers the energy most, as if the defect could turn. Each charge is oriented and turned by itself, so the difference of two charges' printed slopes needn't be a level's. The values hold only for the printed form and its copies under the host's symmetry. Any form on an unlike site or along an unlike bond (basal instead of along c, or the reverse) wasn't strained, though it can lie close in energy and have slopes of the other sign.", "notes": ["At the charge 0: Another spin lay close in the search, so the spin is uncertain.", "By the search it can also take the charge +1, at which it wasn't strained."], "host_crystal": {"space_group": "P6_3mc", "a_b_c_Å": {"HSE06": [3.105, 3.105, 4.968], "DD-r²SCAN": [3.094, 3.094, 4.951], "r²SCAN": [3.107, 3.107, 4.979]}, "volume_per_atom_Å3": {"HSE06": 10.37, "DD-r²SCAN": 10.26, "r²SCAN": 10.41}, "bulk_modulus_GPa": {"HSE06": 212, "DD-r²SCAN": 220, "r²SCAN": 210}, "elastic_constants_in_HSE06_GPa": {"C11": 406, "C12": 140, "C13": 110, "C33": 381, "C44": 123, "C66": 133}, "band_gap_eV": {"HSE06": 5.62, "DD-r²SCAN": 6.79, "r²SCAN": 4.91}, "gap_under_pressure_meV_per_GPa": {"HSE06": 43.7, "DD-r²SCAN": 43.8, "r²SCAN": 42.1, "G₀W₀": 47.5}, "dipole_to_add_per_unit_charge_for_the_conduction_band_in_HSE06_eV": [12.2, 12.2, 4.4, 0.0, 0.0, 0.0]}, "states": [{"charge": 0, "net_spin_μB": 2, "structure_in_HSE06": {"point_group_within_0.04_Å": "m", "in_words": "One O has 3 Al at 1.82 Å, and lies 0.29 Å from a site of N, which in the perfect crystal has 4 neighbours at a mean 1.89 Å. A site of Al, which in the perfect crystal has 4 neighbours at a mean 1.89 Å, is empty, with 3 N at 2.03 to 2.12 Å and 1 O at 2.18 Å from its middle. The largest moments, in μB, are 0.67 on N, 0.67 on N and 0.21 on N.", "nearest_atoms_Å": ["O 0.00 1.03 -0.35", "Al 1.55 1.68 0.34", "Al 0.00 0.79 -2.15", "Al -1.55 1.68 0.34", "N 0.00 -1.05 2.38", "N 1.74 -2.05 -0.31", "N -1.74 -2.05 -0.31"]}, "Bader_charges_and_volumes_in_HSE06": "O -1.75 e and 16.0 Å³; the perfect host's Al +2.48 e and 3.7 Å³; the perfect host's N -2.48 e and 17.0 Å³", "elastic_dipole_eV": {"HSE06": [1.6, 6.0, 1.8, -1.6, 0.0, 0.0], "DD-r²SCAN": [1.8, 6.0, 2.4, -1.5, 0.0, 0.0], "r²SCAN": [0.5, 5.8, 0.8, -1.6, 0.0, 0.0]}, "relaxation_volume_Å3": {"HSE06": 2.3, "DD-r²SCAN": 2.4, "r²SCAN": 1.7}, "slopes_of_the_formation_energy": {"meV_per_%_of_biaxial_strain": {"(0 0 1)": {"HSE06": -65, "DD-r²SCAN": -64, "r²SCAN": -59}}, "meV_per_%_of_strain_under_uniaxial_stress": {"[1 0 0]": {"HSE06": 5, "DD-r²SCAN": 4, "r²SCAN": 13}, "[1 1 0], [0 1 0]": {"HSE06": -37, "DD-r²SCAN": -36, "r²SCAN": -38}}}}, {"charge": -1, "net_spin_μB": 1, "structure_in_HSE06": {"point_group_within_0.04_Å": "1", "in_words": "One O has 3 Al at 1.81 to 1.82 Å, and lies 0.30 Å from a site of N, which in the perfect crystal has 4 neighbours at a mean 1.89 Å. A site of Al, which in the perfect crystal has 4 neighbours at a mean 1.89 Å, is empty, with 3 N at 2.05 to 2.15 Å and 1 O at 2.19 Å from its middle. The largest moments, in μB, are 0.70 on N.", "nearest_atoms_Å": ["O 0.00 1.04 -0.35", "Al -1.55 1.68 0.35", "Al 1.56 1.66 0.34", "Al 0.01 0.76 -2.15", "N 1.68 -2.02 -0.29", "N -0.02 -1.03 2.48", "N -1.76 -2.06 -0.32"]}, "Bader_charges_and_volumes_in_HSE06": "O -1.75 e and 16.0 Å³", "elastic_dipole_eV": {"HSE06": [5.8, 10.1, -3.2, -0.8, -0.5, -0.3], "DD-r²SCAN": [5.8, 10.2, -3.4, -0.8, -0.5, -0.4], "r²SCAN": [4.7, 9.5, -3.8, -0.8, -0.8, -0.3]}, "relaxation_volume_Å3": {"HSE06": 2.9, "DD-r²SCAN": 2.7, "r²SCAN": 2.3}, "relaxation_volume_with_the_Fermi_level_at_the_conduction_band_Å3": {"HSE06": -4.1, "DD-r²SCAN": -4.3, "r²SCAN": -4.5}, "slopes_of_the_formation_energy": {"meV_per_%_of_biaxial_strain": {"(0 0 1)": {"HSE06": -178, "DD-r²SCAN": -179, "r²SCAN": -163}}, "meV_per_%_of_strain_under_uniaxial_stress": {"[1 0 0]": {"HSE06": -35, "DD-r²SCAN": -36, "r²SCAN": -27}, "[1 1 0]": {"HSE06": -73, "DD-r²SCAN": -74, "r²SCAN": -71}, "[0 1 0]": {"HSE06": -81, "DD-r²SCAN": -82, "r²SCAN": -77}}}}, {"charge": -2, "net_spin_μB": 0, "structure_in_HSE06": {"point_group_within_0.1_Å": "m", "in_words": "One O has 3 Al at 1.81 to 1.82 Å, and lies 0.31 Å from a site of N, which in the perfect crystal has 4 neighbours at a mean 1.89 Å. A site of Al, which in the perfect crystal has 4 neighbours at a mean 1.89 Å, is empty, with 2 N at 2.08 Å, 1 O at 2.19 Å and 1 N at 2.26 Å from its middle. The host's other largest moves are N by 0.36 Å.", "nearest_atoms_Å": ["O 0.00 1.04 -0.35", "Al 1.56 1.65 0.34", "Al -1.56 1.65 0.34", "Al 0.00 0.74 -2.14", "N 1.72 -2.02 -0.29", "N -1.72 -2.02 -0.29", "N 0.00 -1.03 2.61"]}, "Bader_charges_and_volumes_in_HSE06": "O -1.75 e and 15.9 Å³", "elastic_dipole_eV": {"HSE06": [13.0, 14.8, -10.1, -0.7, 0.0, 0.0], "DD-r²SCAN": [13.1, 14.9, -10.4, -0.7, 0.0, 0.0], "r²SCAN": [12.3, 14.1, -10.6, -0.6, 0.0, 0.0]}, "relaxation_volume_Å3": {"HSE06": 3.7, "DD-r²SCAN": 3.5, "r²SCAN": 3.2}, "relaxation_volume_with_the_Fermi_level_at_the_conduction_band_Å3": {"HSE06": -10.3, "DD-r²SCAN": -10.6, "r²SCAN": -10.2}, "slopes_of_the_formation_energy": {"meV_per_%_of_biaxial_strain": {"(0 0 1)": {"HSE06": -336, "DD-r²SCAN": -340, "r²SCAN": -323}}, "meV_per_%_of_strain_under_uniaxial_stress": {"[1 0 0]": {"HSE06": -108, "DD-r²SCAN": -109, "r²SCAN": -104}, "[1 1 0], [0 1 0]": {"HSE06": -125, "DD-r²SCAN": -127, "r²SCAN": -121}}}}], "levels": [{"transition": "(0/-1)", "above_the_valence_band_eV": {"HSE06": 1.96, "DD-r²SCAN": 2.52, "r²SCAN": 1.51}, "growth_of_its_distance_from_the_valence_band_meV_per_GPa": {"HSE06": 3, "DD-r²SCAN": 2, "r²SCAN": 3}, "growth_of_its_distance_from_the_conduction_band_meV_per_GPa": {"HSE06": 40, "DD-r²SCAN": 42, "r²SCAN": 39}}, {"transition": "(-1/-2)", "above_the_valence_band_eV": {"HSE06": 2.41, "DD-r²SCAN": 2.99, "r²SCAN": 1.94}, "growth_of_its_distance_from_the_valence_band_meV_per_GPa": {"HSE06": 5, "DD-r²SCAN": 5, "r²SCAN": 6}, "growth_of_its_distance_from_the_conduction_band_meV_per_GPa": {"HSE06": 38, "DD-r²SCAN": 39, "r²SCAN": 36}}], "agreement_of_the_methods": "Each of the defect's volumes and slopes has 3 methods. Of the 18 that aren't close to zero, they agree on every sign, and their range is a median 8% of the largest size. They agree on the order of the charges' volumes.", "series_in_HSE06": {"hydrostatic_pressure": {"volume_change_%": [-1.5, 0.0, 1.5], "pressure_GPa": [3.27, 0.0, -3.08], "band_gap_eV": [5.761, 5.623, 5.485], "charge_0": {"change_in_formation_energy_meV": [38, 0, -53], "mean_distance_from_O_to_its_3_nearest_Al_Å": [1.811, 1.819, 1.827], "mean_distance_from_an_empty_site_of_Al_to_its_neighbours_Å": [2.079, 2.112, 2.145]}, "charge_-1": {"change_in_formation_energy_meV": [48, 0, -63], "mean_distance_from_O_to_its_3_nearest_Al_Å": [1.808, 1.815, 1.823], "mean_distance_from_an_empty_site_of_Al_to_its_neighbours_Å": [2.098, 2.129, 2.158]}, "charge_-2": {"change_in_formation_energy_meV": [64, 0, -78], "mean_distance_from_O_to_its_3_nearest_Al_Å": [1.804, 1.812, 1.82], "mean_distance_from_an_empty_site_of_Al_to_its_neighbours_Å": [2.123, 2.153, 2.182]}, "(0/-1)_above_the_valence_band_eV": [1.971, 1.96, 1.951], "(-1/-2)_above_the_valence_band_eV": [2.421, 2.406, 2.391]}, "biaxial_strain_on_(0 0 1)": {"strain_%": [-2.0, -1.0, 0.0, 1.0, 2.0], "stress_GPa": [-10.51, -5.05, 0.0, 4.65, 8.92], "volume_change_per_unit_strain": 1.42, "band_gap_eV": [6.014, 5.84, 5.623, 5.405, 5.189], "rise_of_the_valence_top_beyond_its_mean_slope_meV": [28, -2, 0, -4, -15], "charge_0": {"change_in_formation_energy_meV": [68, 50, 0, -79, -182], "mean_distance_from_O_to_its_3_nearest_Al_Å": [1.808, 1.814, 1.819, 1.825, 1.831], "mean_distance_from_an_empty_site_of_Al_to_its_neighbours_Å": [2.052, 2.082, 2.112, 2.144, 2.176]}, "charge_-1": {"change_in_formation_energy_meV": [252, 162, 0, -191, -407], "mean_distance_from_O_to_its_3_nearest_Al_Å": [1.803, 1.809, 1.815, 1.822, 1.829], "mean_distance_from_an_empty_site_of_Al_to_its_neighbours_Å": [2.061, 2.095, 2.129, 2.164, 2.199]}, "charge_-2": {"change_in_formation_energy_meV": [543, 324, 0, -349, -714], "mean_distance_from_O_to_its_3_nearest_Al_Å": [1.798, 1.805, 1.812, 1.819, 1.827], "mean_distance_from_an_empty_site_of_Al_to_its_neighbours_Å": [2.082, 2.116, 2.153, 2.19, 2.223]}, "(0/-1)_above_the_valence_band_eV": [2.145, 2.072, 1.96, 1.848, 1.736], "(-1/-2)_above_the_valence_band_eV": [2.697, 2.569, 2.406, 2.248, 2.099]}, "uniaxial_stress_along_[1 0 0]_unless_another_is_named": {"strain_%": [-1.0, 0.0, 1.0], "stress_GPa": [-3.53, 0.0, 3.35], "volume_change_per_unit_strain": 0.51, "band_gap_eV": [5.698, 5.623, 5.544], "charge_0": {"direction": ["[1 0 0]", null, "[1 1 0]"], "change_in_formation_energy_meV": [-12, 0, -42], "mean_distance_from_O_to_its_3_nearest_Al_Å": [1.815, 1.819, 1.82], "mean_distance_from_an_empty_site_of_Al_to_its_neighbours_Å": [2.1, 2.112, 2.123]}, "charge_-1": {"direction": ["[1 0 0]", null, "[0 1 0]"], "change_in_formation_energy_meV": [27, 0, -86], "mean_distance_from_O_to_its_3_nearest_Al_Å": [1.811, 1.815, 1.817], "mean_distance_from_an_empty_site_of_Al_to_its_neighbours_Å": [2.117, 2.129, 2.14]}, "charge_-2": {"direction": ["[1 0 0]", null, "[1 1 0]"], "change_in_formation_energy_meV": [103, 0, -131], "mean_distance_from_O_to_its_3_nearest_Al_Å": [1.807, 1.812, 1.814], "mean_distance_from_an_empty_site_of_Al_to_its_neighbours_Å": [2.142, 2.153, 2.167]}, "(0/-1)_above_the_valence_band_eV": [1.999, 1.96, 1.917], "(-1/-2)_above_the_valence_band_eV": [2.482, 2.406, 2.361]}}, "run_times": ["HSE06 relaxation and search for lower states of the perfect supercell, in the DFT code (300 atoms): 30 s on one H100.", "HSE06 relaxation and search for lower states, in the DFT code, 3 runs (299 atoms): 872 to 1,263 s each on 16 vCPUs (AMD EPYC, Intel Xeon 6975P-C).", "HSE06 relaxations and searches for lower states under strain of the perfect supercell, in the DFT code, 5 runs (300 atoms): 50 to 97 s each on one H200.", "HSE06 relaxations and searches for lower states under strain, in the DFT code, 3 runs (299 atoms): 6,000 to 11,431 s each on 16 vCPUs (AMD EPYC, Intel Xeon).", "DD-r²SCAN relaxation and search for lower states of the perfect supercell, in the DFT code (300 atoms): 43 s on one H200.", "DD-r²SCAN relaxation and search for lower states, in the DFT code, 3 runs (299 atoms): 1,320 to 1,980 s each on 16 vCPUs (Intel Xeon).", "r²SCAN relaxation and search for lower states of the perfect supercell, in the DFT code (300 atoms): 66 s on 16 vCPUs (AMD EPYC).", "r²SCAN relaxation and search for lower states, in the DFT code, 3 runs (299 atoms): 126 to 286 s each on 16 vCPUs (AMD EPYC, Intel Xeon)."]}